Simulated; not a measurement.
{"reaction": "ScCl2F + HF → ScClF2 + HCl", "what": "Protolysis in the gas: the F of HF takes the place of Cl on Sc, and that leaves with its H.", "about": "One reaction of two uncharged molecules in the gas. The first is a precursor for atomic layer or chemical vapour deposition, a fragment of one or the product of its earlier exchanges, and the other a co-reactant, etchant, by-product or radical that it may meet. Such reactions run where doses overlap, and are only analogues of those on a surface. The reaction was listed by rule, so the same pair may react faster in another way, and its molecules may never have been made. Each is taken as a monomer, though some, such as BH3 and many of Al's, dimerise. Formulas show which atoms are joined, and no multiple bonds.", "method": {"program": "PySCF 2.15.1, in Gaussian basis sets with density fitting. Elements beyond Kr have scalar-relativistic core potentials, and lighter ones no relativity.", "search": "The learned potential OrbMol-v2 searched each molecule's shapes, conformers and spins. It sought the path from random guesses with the bonds half made, and by drawing the free molecules together, and followed each saddle down on both sides. Isomers of one complex are taken to interconvert freely.", "structures": "The lowest few forms of each molecule and the lowest path's saddles were relaxed in ωB97X-D3(BJ), in def2-TZVP with def2-SVP on C and H. So were that path's intermediates, and the reactants' complex and the deepest one where the potential binds them by over 34 kJ/mol, in one whole spin. That functional also gave the harmonic vibrations (by finite differences), the dipoles, the Mayer bond orders and the Hirshfeld charges, whose free atoms are spherical, spin-restricted Hartree–Fock ones.", "energies": "Single points on those structures in def2-TZVPD, with no counterpoise correction. ωB97M-V is the main method, and each molecule has the spin that is lowest in it. Open shells are unrestricted, and so is a singlet saddle, pair's complex or molecule with a partly filled d shell, where ωB97X-D3(BJ) finds that lower. Those states were tested for stability only in that functional, from which the others start. The d⁰ molecules of Cr, Ru and Os were tested too, unless a doubt says otherwise, but are taken as open shells only where all four functionals prefer that by 8 kJ/mol or more, since exact exchange favours it. Other singlet molecules are restricted and untested. r²SCAN has no exact exchange, and usually puts barriers too low. Spin–orbit coupling is left out, but for the levels of free O, OH and halogen atoms, which are from separate first-order PBE0 runs in our DFT code.", "CCSD(T)": "On restricted Hartree–Fock orbitals with a frozen core, in def2-TZVPP, plus MP2's change on going to def2-QZVPP. It isn't extrapolated to a complete basis. Transition metals' outer s and p shells, and the d shells of Ga to Br and In to I, are correlated in these valence bases with no counterpoise correction, which overbinds their saddles and complexes (by up to 26 kJ/mol, or 39%, in a few tests in MP2).", "thermal_terms": "Ideal gases at 1 bar, of rigid rotors with unscaled harmonic vibrations, each in one conformer. The entropy of modes under about 100 cm⁻¹ is damped by Grimme's formula. All the methods share these terms.", "rates": "Transition-state theory from the free reactants over each saddle, with Eckart's tunnelling. That is in series with their meeting, as hard spheres 5 Å across, and with the products' parting, by detailed balance with such a meeting (or for a single product, with its falling apart at kT/h). They're forward rates, in the limit of high pressure, with any complex in a steady state. An error of 10 kJ/mol changes one eightfold at 300 °C. The shared entropies' error can be tenfold too, and isn't in the spread."}, "known_errors": ["Against measurements on small molecules, ωB97M-V missed three of our five marks. Its reaction enthalpies are off by 7 kJ/mol on average (8%) in 27 cases with no transition metal, which passed, and by 20 (24%) in 14 with one, which missed. Its 16 rates of abstraction are off threefold on average, which passed. Its 12 other rates are off twentyfold, and their changes between like cases by 106%, which missed. The worst are its only two of transition metals: Ti(NMe2)4 with NH3 is ten million times too slow, for no known reason, and Fe(CO)4 with H2, which changes spin, 20,000 times too fast. Its 20 activation energies are off by 7 kJ/mol (42%), which missed. In that order CCSD(T), which lacks that Ti case, is off by 6%, 16%, elevenfold, eightfold and 21%. Four more cases have no calculated rate. Nearly all the rates are of silanes and germanes, and none is of Mo, W, Ru, Rh or Ir, nor of an exchange between centres, a silylation, an addition to an oxo or a transfer of O.", "In 47 random cases with a rate, most of them small, a separate search from other random starts gave one over ten times higher in 1 (2%), by 300,000 times, and over ten times lower in 2.", "DFT refines only the potential's lowest saddle for a stage, unless that fails. "], "molecules": {"ScCl2F": {"spin": "singlet", "reacting_bonds": ["Sc–Cl 2.28 Å, order 1.05"], "charges_e": ["Sc +0.80"], "dipole_D": 0.47, "symmetry_number": 2}, "HF": {"spin": "singlet", "reacting_bonds": ["H–F 0.93 Å, order 0.97"], "dipole_D": 1.9, "symmetry_number": 1}, "ScClF2": {"spin": "singlet", "reacting_bonds": ["Sc–F 1.83 Å, order 0.92"], "charges_e": ["Sc +0.90"], "dipole_D": 0.57, "symmetry_number": 2}, "HCl": {"spin": "singlet", "reacting_bonds": ["H–Cl 1.28 Å, order 0.99"], "dipole_D": 1.26, "symmetry_number": 1}}, "reaction_enthalpy_at_298_K_kJ_mol": {"ωB97M-V": -20.2, "PW6B95-D3(BJ)": -17.3, "PBE0-D3(BJ)": -15.0, "r²SCAN-D4": -20.2, "CCSD(T)": -13.6, "range": "6.6 kJ/mol, 38% of their mean size", "signs": "agree"}, "of_which_zero_point_kJ_mol": -4.9, "reaction_entropy_at_298_K_J_mol_K": 3.3, "ωB97M-V_reaction_free_energy_at_1_bar_kJ_mol": {"100 °C": -21.4, "200 °C": -21.9, "300 °C": -22.3, "400 °C": -22.7}, "paths": [{"whole_spin": "singlet", "tries": 64, "path": "The lowest found. A lower one may exist.", "stages": [{"no_barrier": "On the potential the free products can fall together into the reactants' complex with no barrier. ωB97X-D3(BJ) single points at 19 places on that approach, from +0 to -76 kJ/mol over those molecules in their lowest spins, show none over 4 kJ/mol, though one between two of them wouldn't show, and that functional and basis tend to bind more than ωB97M-V does."}], "lowest_complexes_found": [{"what": "the reactants' complex", "enthalpy_over_the_free_reactants_at_298_K_kJ_mol": {"ωB97M-V": -76.7, "PW6B95-D3(BJ)": -73.1, "PBE0-D3(BJ)": -75.7, "r²SCAN-D4": -81.9, "range": "8.8 kJ/mol, 11% of their mean size", "signs": "agree"}, "entropy_at_298_K_J_mol_K": -123.8, "parting": ["Sc–Cl 2.37 Å, order 0.83", "H–F 0.97 Å, order 0.81"], "forming": ["Sc–F 2.20 Å, order 0.29", "H–Cl 2.07 Å, order 0.14"], "charge_on_the_first_reactants_atoms_e": -0.12}]}], "rates": {"no_saddle": "The methods enter only by the reaction's free energy, so their agreement says nothing of the rate's error.", "°C": [100, 200, 300, 400], "log10_rate_constant_cm3_per_molecule_and_s": {"hard spheres": [-9.3, -9.2, -9.2, -9.2]}, "ωB97M-V_log10_chance_per_collision": [0.0, 0.0, 0.0, 0.0], "ωB97M-V_limited_at_300_°C_by": "the reactants' meeting, so this is only a ceiling, and the need to line up can make the real rate far lower"}, "run_times": ["search over shapes, conformers and spins, with the learned potential OrbMol-v2, 4 runs (2 to 4 atoms): 10 to 15 s each on 4 vCPUs (AMD EPYC).", "ωB97X-D3(BJ) relaxations and vibrations, and single points in four functionals, in PySCF (4 atoms): 63 s on 8 vCPUs (AMD EPYC).", "ωB97X-D3(BJ) relaxations and vibrations, and single points in four functionals, in PySCF, 3 runs (2 to 4 atoms): 8 to 80 s each on 4 vCPUs (AMD EPYC).", "search for a reaction's path, with the learned potential OrbMol-v2 (6 atoms): 77 s on 16 vCPUs (Intel Xeon).", "ωB97X-D3(BJ) single points along a path, in PySCF (6 atoms): 106 s on 8 vCPUs (AMD EPYC).", "ωB97X-D3(BJ) relaxation of a complex, its vibrations, and single points in four functionals, in PySCF (6 atoms): 164 s on 8 vCPUs (AMD EPYC).", "CCSD(T) in a triple-zeta basis, and MP2 in that and a quadruple-zeta one, in PySCF (4 atoms): 282 s on 8 vCPUs (Intel Xeon).", "CCSD(T) in a triple-zeta basis, and MP2 in that and a quadruple-zeta one, in PySCF, 3 runs (2 to 4 atoms): 4 to 231 s each on 4 vCPUs (AMD EPYC, Intel Xeon)."]}